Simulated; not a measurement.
{"formula": "Sc2(SO3)3", "space_group": "P6_3/m", "property": "effective masses", "method": {"name": "r²SCAN without spin–orbit coupling or phonons, as the bare bands' conductivity masses, averaged over each edge's carriers at 300 K", "program": "The DFT code and BoltzTraP2 26.3.1", "known_error": "We have no test on bands as narrow as its holes', whose masses depend strongly on the functional, and whose real carriers often hop as small polarons, while in our tests the electrons' masses of 12 semiconductors were 8% off HSE06's."}, "notes": ["A carrier's mass is the harmonic mean over directions.", "The distance to the next band is the least at one k-point, among the states within 0.1 eV of the edge.", "Coordinates of k are in the reciprocal axes of the conventional cell.", "The remaining notes are on the crystal's structure and ground state.", "The gap in r²SCAN is typically 20 to 30% too narrow, by our tests."], "structure": {"cell": {"a": 8.07, "c": 7.599}, "sites": [["Sc", "4f", "1/3", "2/3", 0.0425], ["S", "6h", 0.3162, 0.0345, 0.25], ["O", "6h", 0.1306, 0.4973, 0.25], ["O", "12i", 0.1516, 0.7259, 0.5903]], "relaxed_in": "r²SCAN", "starting_structure": "a guess, made by putting other elements into another crystal's structure, and relaxing or resizing it with learned potentials"}, "values": {"electron_mass_mₑ": 1.8, "electron_masses_by_direction_mₑ": {"in the ab plane": 4.4, "along c": 0.82}, "electron_density_of_states_mass_mₑ": 2.3, "effective_density_of_conduction_states_at_300_K_per_cm3": 8.7e+19, "conduction_bottom_at": "Γ", "distance_to_the_next_conduction_band_eV": 0.2, "hole_mass_mₑ": 10, "hole_masses_by_direction_mₑ": {"in the ab plane": 7.3, "along c": 43}, "hole_density_of_states_mass_mₑ": 18, "effective_density_of_valence_states_at_300_K_per_cm3": 2e+21, "valence_top_at": "near k = (0.4, 0.2, 0)", "distance_to_the_next_valence_band_eV": 0.0}, "ground_state": {"method": "r²SCAN", "program": "dft", "energy_above_hull_meV_per_atom": 107, "magnetic_order": "none"}, "run_times": {"this_property": ["r²SCAN single point with band energies, 5 runs (28 atoms, 3×3×3 k-mesh): from 6 s (bands at 20 k-points) to 33 s (bands at 320 k-points) on 16 vCPUs (AMD EPYC), summing to 1.9 min.", "r²SCAN single point with band energies (28 atoms, 3×3×3 k-mesh, bands at 1 k-point): 10 s on 4 vCPUs (AMD EPYC).", "BoltzTraP2, band interpolation and Boltzmann transport (28 atoms, 8 bands, 193 irreducible k-points): 4 s on 4 vCPUs (AMD EPYC).", "Together these used 31 vCPU-minutes."]}}